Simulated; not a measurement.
{"material": "Fm-3m HoTe(100) on F-43m InP(110)", "family": "metals on semiconductors and insulators", "design": {"substrate": "InP", "film": "HoTe", "fit": 1}, "method": "One abrupt interface between two stoichiometric slabs in vacuum, at 0 K, with the film strained to the substrate. Indices are on the axes of each space group's standard setting. Each crystal was relaxed beforehand in r²SCAN+rVV10 in VASP. The learned potential PET-MAD ranked its faces and endings, and with D3 chose the arrangement, and but for magnetic metals and some other magnets set the film's thinning and inner displacements and each slab's far face, which DFT holds as they are. r²SCAN+rVV10 in our DFT code (PAW, 480 eV, dipole correction) relaxed up to 6 Å on each side of the interface, and the same atoms of each slab alone, for up to three pairs of endings. The values are those of the pair with the highest work of separation less the cost of its two cuts, which is the potential's less what the bare slabs gain in DFT. Band edges are those of the unstrained bulk crystals in HSE06, plus any spin–orbit shift from r²SCAN in VASP, lined up by the atoms' potentials in each slab's middle, and followed to the interface along any field there.", "check_against_measurements": {"summary": "The barriers were compared with published measurements on 249 pairs, whatever face was measured and with a pair's two barriers related by its measured gap, and were 0.45 eV off for electrons and 0.53 for holes (root mean square), with the largest misses on wide gaps. Their differences between two substrates under one metal beat predicting none, though for electrons only narrowly without the gaps of over 5 eV, but those between two metals on one substrate didn't: they were 0.44 eV off against 0.38, though 70% of those measured at 0.2 eV or more had the right sign. The works were compared with those of 62 pairs, mostly from liquid drops on ceramics or glass and then raised by 28% (the median by which the solid metals' calculated surface energies exceed their liquids' measured surface tensions), and were 0.76 J/m² too high on average, most of all on nitrides, SiC and diamond, and their differences were worse than predicting none (1.04 against 0.54 J/m²). The dipole is unchecked. Where two metals' barriers were calculated to differ by 0.65 eV or more, the measured difference was typically a third of that, so a ranking of metals is the calculation's, and may not hold in real contacts. The 25 electron barriers that were calculated at 0.6 eV or less, with 1.5 eV or more for holes, were 0.5 eV too low on average. About a fifth of the library was added after this comparison: most of its magnets, ordered alloys and semimetals, every crystal of over 24 atoms, and those with Pr, Nd or a noble gas. Eleven electron barriers with those metals, seven of them Cr's, were then 0.77 eV off, or 0.43 without Cr on BN, which was 2.2 eV too low. Three more were stopped unfinished.", "properties": {"electron barrier": {"bar": "missed, with an error in a change of substrate of 0.63 eV, against a bar of 0.40 and 1.31 for predicting no change", "least_change_taken_as_resolved": "0.65 eV"}, "hole barrier": {"bar": "missed, with an error in a change of substrate of 0.80 eV, against a bar of 0.40 and 1.71 for predicting no change", "least_change_taken_as_resolved": "0.8 eV"}}, "failed": {"a barrier's change between two metals on one substrate": "an error of 0.44 eV, against a bar of 0.40 and 0.38 for predicting no change", "work of separation": "an error in a change of 1.04 J/m², against a bar of 0.45 and 0.54 for predicting no change"}}, "known_limit": "Against measurements of liquid metals on crystals with a gap, this method's works of separation did worse than predicting no change. They are those of ideal, clean faces, and can be many times the measured ones, above all on diamond, SiC and nitrides. Where our DFT code holds a lanthanide's 4f shell in the core, it uses pslibrary's PAW files with an added f projector. That projector was set by agreement with VASP, so a repeat in VASP isn't wholly independent. Our DFT code often warns that a k-mesh, which is shifted off Γ, lacks the crystal's symmetry. For 107 bulk crystals with that warning, the HSE06 gaps were within 0.1 eV of VASP's. Its effect on the slabs is untested.", "warnings": ["The 4f electrons of Ho are held in the core, as for a trivalent atom, by pslibrary's PAW files with an added f projector that was set by agreement with VASP.", "Nothing tests how far the two crystals would react in time, or whether this interface could be grown. Other faces, endings or oxygen contents can give very different values."], "caution": "Some of these results are doubtful; see the notes after them.", "substrate": {"formula": "InP", "space_group": "F-43m", "lattice_lengths_A": [5.886, 5.886, 5.886], "face": "(110)", "cells_in_the_ending": 1, "outer_planes_before_relaxing": "InP, InP at 2.1 Å", "on_the_relaxed_bare_face": "each element's outermost atom lies at a depth of 0.0 Å for P and 0.7 Å for In", "hse06_gap_eV": 1.38, "r2scan_rvv10_gap_without_spin_orbit_coupling_eV": 1.06, "spin_orbit_coupling_included": true, "bare_ionisation_energy_eV": 5.61, "bare_electron_affinity_eV": 4.23}, "film": {"formula": "HoTe", "space_group": "Fm-3m", "lattice_lengths_A": [6.089, 6.089, 6.089], "face": "(100)", "cells_in_the_ending": 1, "outer_planes_before_relaxing": "HoTe, HoTe at 3.0 Å", "on_the_relaxed_bare_face": "each element's outermost atom lies at a depth of 0.0 Å for Te and 0.8 Å for Ho", "note": "The lattice lengths are the unstrained crystal's, and the bare levels the strained film's.", "bare_work_function_eV": 3.36}, "fit": "4 cells of HoTe(100) on 3 of InP(110), with [001] along [001], in 73.5 Å² and 98 atoms; the film is strained by +2.5% and −3.3% in the plane and +0.4% along its normal", "values": {"electron_barrier_eV": 0.35, "hole_barrier_eV": 1.03, "work_of_separation_J_per_m2": 1.09, "shortest_distance_across_A": 2.73, "interface_dipole_eV": -1.22}, "standard_errors": {}, "definitions": {"electron_barrier_eV": "The substrate's conduction edge less the Fermi level.", "hole_barrier_eV": "The Fermi level less the substrate's valence edge.", "work_of_separation_J_per_m2": "The energy to part the interface into two relaxed slabs, with the film still strained.", "shortest_distance_across_A": "The shortest distance between an atom of the substrate and one of the film.", "interface_dipole_eV": "How far joining raises the film's levels against the substrate's, from where a common vacuum level puts them."}, "search": ["the learned potential PET-MAD, with D3's dispersion, relaxed 32 placings, and has a work of separation of 0.84 J/m² for this one", "InP ends, before relaxing and in one cell of its face, in InP, InP at 2.1 Å", "HoTe ends, before relaxing and in one cell of its face, in HoTe, HoTe at 3.0 Å", "the potential has no spin, and was given Y in place of Ho"], "other_endings": [], "bonding": "shortest distance across 2.73 Å (Ho–P, the film's atom first); contacts within 1.17 times their covalent radii and 0.7 Å of both atoms' shortest: Ho–P 6.8 per nm² at 2.73–2.77 Å, Ho–In 5.4 per nm² at 3.04–3.35 Å", "structure": {"cell_A": [[0.0, 5.886, 0.0], [-12.486, 0.0, 0.0], [0.0, 0.0, 48.0]], "symbols": "In P In P In P In P In P In P In P In P In P In P In P In P In P In P In P In P In P In P In P In P In P In P In P In P In P In P In P In P In P In P In P In P In P Ho Te Ho Te Ho Te Ho Te Ho Te Ho Te Ho Te Ho Te Ho Te Ho Te Ho Te Ho Te Ho Te Ho Te Ho Te Ho Te", "substrate_atoms": 66, "positions_from_the_learned_potential_A": [[-8.33, 5.47, 7.5], [-6.24, 4.23, 6.84], [-6.24, 2.93, 9.06], [-8.32, 1.47, 9.16], [-8.32, 5.87, 11.25], [-6.24, 4.38, 11.19], [-6.24, 2.94, 13.3], [-8.32, 1.47, 13.3], [-8.32, 0.0, 15.38], [-6.24, 4.41, 15.38], [-6.24, 2.94, 17.46], [-8.32, 1.47, 17.46], [-8.32, 0.0, 19.54], [-6.24, 4.41, 19.54], [-6.24, 2.94, 21.62], [-8.32, 1.47, 21.62], [-8.33, 0.01, 23.7], [-6.26, 4.39, 23.74], [-6.21, 2.98, 25.88], [-8.33, 1.54, 25.75], [-8.34, 0.35, 28.03], [-6.34, 4.46, 28.07], [-4.16, 5.47, 7.5], [-2.08, 4.23, 6.84], [-2.08, 2.93, 9.06], [-4.16, 1.47, 9.16], [-4.16, 5.87, 11.25], [-2.08, 4.38, 11.19], [-2.08, 2.94, 13.3], [-4.16, 1.47, 13.3], [-4.16, 0.0, 15.38], [-2.08, 4.41, 15.38], [-2.08, 2.94, 17.46], [-4.16, 1.47, 17.46], [-4.16, 0.0, 19.54], [-2.08, 4.41, 19.54], [-2.08, 2.94, 21.62], [-4.16, 1.47, 21.62], [-4.19, 5.86, 23.66], [-2.08, 4.42, 23.68], [-2.09, 2.88, 25.69], [-4.18, 1.42, 25.73], [-3.86, 0.14, 27.92], [-2.1, 4.02, 27.91], [-0.0, 5.47, 7.5], [-10.41, 4.23, 6.84], [-10.4, 2.93, 9.06], [-12.48, 1.47, 9.16], [-12.48, 5.87, 11.25], [-10.4, 4.38, 11.19], [-10.41, 2.94, 13.3], [0.0, 1.47, 13.3], [0.0, 0.0, 15.38], [-10.41, 4.41, 15.38], [-10.41, 2.94, 17.46], [0.0, 1.47, 17.46], [0.0, 0.0, 19.54], [-10.41, 4.41, 19.54], [-10.41, 2.94, 21.62], [0.0, 1.47, 21.62], [-12.46, 5.86, 23.67], [-10.4, 4.39, 23.74], [-10.45, 2.97, 25.88], [-12.48, 1.41, 25.74], [-0.31, 0.11, 27.93], [-10.34, 4.45, 28.07], [-2.06, 5.26, 40.4], [-2.06, 2.32, 41.16], [-2.05, 2.31, 38.06], [-2.06, 5.26, 37.41], [-2.06, 5.26, 34.35], [-2.05, 2.31, 34.66], [-2.07, 2.22, 30.02], [-2.06, 5.18, 31.36], [-8.3, 5.26, 40.4], [-8.3, 2.32, 41.16], [-8.3, 2.31, 38.06], [-8.3, 5.26, 37.41], [-8.3, 5.23, 34.39], [-8.3, 2.3, 34.68], [-8.34, 3.08, 29.45], [-8.31, 5.37, 31.44], [-5.18, 2.32, 40.4], [-5.18, 5.26, 41.16], [-5.17, 5.26, 38.06], [-5.18, 2.32, 37.41], [-5.18, 2.32, 34.3], [-5.17, 5.26, 34.55], [-5.25, 5.27, 30.53], [-5.11, 2.34, 31.26], [-11.42, 2.32, 40.4], [-11.42, 5.26, 41.16], [-11.42, 5.26, 38.06], [-11.42, 2.32, 37.41], [-11.42, 2.33, 34.3], [-11.42, 5.27, 34.53], [-11.37, 5.3, 30.55], [-11.5, 2.36, 31.26]], "relaxed_positions_A": [[-8.33, 5.47, 7.5], [-6.24, 4.23, 6.84], [-6.24, 2.93, 9.06], [-8.32, 1.47, 9.16], [-8.32, 5.87, 11.25], [-6.24, 4.38, 11.19], [-6.24, 2.94, 13.3], [-8.32, 1.47, 13.3], [-8.32, 0.0, 15.38], [-6.24, 4.41, 15.38], [-6.24, 2.94, 17.46], [-8.32, 1.47, 17.46], [-8.32, 0.0, 19.54], [-6.24, 4.41, 19.54], [-6.24, 2.94, 21.62], [-8.32, 1.47, 21.62], [-8.33, 0.02, 23.71], [-6.26, 4.4, 23.74], [-6.21, 2.99, 25.89], [-8.33, 1.55, 25.76], [-8.33, 0.38, 28.05], [-6.29, 4.5, 28.07], [-4.16, 5.47, 7.5], [-2.08, 4.23, 6.84], [-2.08, 2.93, 9.06], [-4.16, 1.47, 9.16], [-4.16, 5.87, 11.25], [-2.08, 4.38, 11.19], [-2.08, 2.94, 13.3], [-4.16, 1.47, 13.3], [-4.16, 0.0, 15.38], [-2.08, 4.41, 15.38], [-2.08, 2.94, 17.46], [-4.16, 1.47, 17.46], [-4.16, 0.0, 19.54], [-2.08, 4.41, 19.54], [-2.08, 2.94, 21.62], [-4.16, 1.47, 21.62], [-4.19, 5.87, 23.68], [-2.08, 4.43, 23.69], [-2.09, 2.89, 25.71], [-4.17, 1.42, 25.76], [-3.83, 0.17, 27.95], [-2.08, 3.99, 27.97], [-0.0, 5.47, 7.5], [-10.41, 4.23, 6.84], [-10.4, 2.93, 9.06], [-12.48, 1.47, 9.16], [-12.48, 5.87, 11.25], [-10.4, 4.38, 11.19], [-10.41, 2.94, 13.3], [0.0, 1.47, 13.3], [0.0, 0.0, 15.38], [-10.41, 4.41, 15.38], [-10.41, 2.94, 17.46], [0.0, 1.47, 17.46], [0.0, 0.0, 19.54], [-10.41, 4.41, 19.54], [-10.41, 2.94, 21.62], [0.0, 1.47, 21.62], [-12.46, 5.87, 23.68], [-10.4, 4.4, 23.74], [-10.45, 2.99, 25.88], [-12.48, 1.42, 25.76], [-0.33, 0.16, 27.95], [-10.37, 4.51, 28.07], [-2.06, 5.23, 40.33], [-2.06, 2.29, 41.09], [-2.06, 2.28, 37.98], [-2.06, 5.23, 37.34], [-2.06, 5.23, 34.34], [-2.06, 2.29, 34.6], [-2.07, 2.26, 30.09], [-2.07, 5.18, 31.36], [-8.31, 5.23, 40.33], [-8.3, 2.29, 41.09], [-8.3, 2.28, 37.98], [-8.3, 5.23, 37.34], [-8.3, 5.21, 34.39], [-8.3, 2.27, 34.63], [-8.34, 3.15, 29.29], [-8.31, 5.22, 31.46], [-5.19, 2.29, 40.33], [-5.18, 5.23, 41.09], [-5.18, 5.23, 37.98], [-5.18, 2.29, 37.34], [-5.18, 2.29, 34.31], [-5.18, 5.24, 34.46], [-5.25, 5.25, 30.52], [-5.07, 2.31, 31.28], [-11.43, 2.29, 40.33], [-11.43, 5.23, 41.09], [-11.42, 5.23, 37.98], [-11.43, 2.29, 37.34], [-11.42, 2.3, 34.31], [-11.43, 5.24, 34.46], [-11.39, 5.26, 30.52], [-11.54, 2.32, 31.27]], "largest_force_eV_per_A": 0.033}, "notes_on_the_results": {"warnings": ["The joined cell has rearranged, moving an atom of Ho in HoTe by 2.2 Å, and another search could end elsewhere.", "The crystals have begun to react or mix, and the values include that. These atoms have lost at least half of their shortest bonds to their own crystal, and are bonded to the other: 1 Ho of HoTe (from Te to P)."]}, "run_times": ["structure search with the learned potential PET-MAD and D3 (98 atoms): 184 s on 16 vCPUs (AMD EPYC).", "r²SCAN+rVV10 potentials and edges of a bulk crystal in our DFT code (2 atoms): 13 s on 16 vCPUs (Intel Xeon).", "HSE06 band edges of a bulk crystal in our DFT code (2 atoms): 19 s on 16 vCPUs (Intel Xeon).", "r²SCAN+rVV10 relaxation of a slab in our DFT code, 3 runs (32 to 98 atoms): 25 to 216 s each on 16 vCPUs (AMD EPYC).", "r²SCAN+rVV10 single point of a slab in our DFT code, 3 runs (32 to 98 atoms): 19 to 291 s each on 16 vCPUs (AMD EPYC, Intel Xeon)."]}